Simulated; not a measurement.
{"material": "P6₃/m LaBr₃(10-10) on F-43m BN(111)B", "family": "junctions of semiconductors and insulators", "design": {"substrate": "BN F-43m", "film": "LaBr3", "fit": 1}, "method": "One abrupt interface between two stoichiometric slabs in vacuum, at 0 K, with the film strained to the substrate. Indices are on the axes of each space group's standard setting. Each crystal was relaxed beforehand in r²SCAN+rVV10 in VASP. The learned potential PET-MAD ranked its faces and endings, and with D3 chose the arrangement, and but for magnetic metals and some other magnets set the film's thinning and inner displacements and each slab's far face, which DFT holds as they are. r²SCAN+rVV10 in our DFT code (PAW, 480 eV, dipole correction) relaxed up to 6 Å on each side of the interface, and the same atoms of each slab alone, for up to three pairs of endings. The values are those of the pair with the highest work of separation less the cost of its two cuts, which is the potential's less what the bare slabs gain in DFT. Band edges are those of the unstrained bulk crystals in HSE06, plus any spin–orbit shift from r²SCAN in VASP, lined up by the atoms' potentials in each slab's middle, and followed to the interface along any field there.", "check_against_measurements": {"summary": "The valence offsets were compared with published measurements on 103 pairs, whatever face was measured, and the conduction offsets on 40, many of them derived from measured gaps. They were 0.91 and 0.93 eV off (root mean square). Half of the valence offsets were within 0.38 eV, but 19 missed by over 1 eV, and the worst by 3.9 eV. Sorted afterwards, those with a face that is said to be made neutral by a partly filled plane, or with a warning of a field, did no better than predicting no change, and those with a gap of over 6 eV were about 1.2 eV off. The work and the dipole are unchecked. About a fifth of the library was added after this comparison: most of its magnets, ordered alloys and semimetals, every crystal of over 24 atoms, and those with Pr, Nd or a noble gas.", "properties": {"valence offset": {"bar": "missed, with a mean error in a change of 0.92 eV, against a bar of 0.35 and 1.76 for predicting no change", "least_change_taken_as_resolved": "0.95 eV"}, "conduction offset": {"bar": "missed, with a mean error in a change of 0.70 eV, against a bar of 0.35 and 1.42 for predicting no change", "least_change_taken_as_resolved": "0.95 eV"}}}, "known_limit": "Our DFT code often warns that a k-mesh, which is shifted off Γ, lacks the crystal's symmetry. For 107 bulk crystals with that warning, the HSE06 gaps were within 0.1 eV of VASP's. Its effect on the slabs is untested.", "warnings": ["Nothing tests how far the two crystals would react in time, or whether this interface could be grown. Other faces, endings or oxygen contents can give very different values."], "caution": "Some of these results are doubtful; see the notes after them.", "substrate": {"formula": "BN", "space_group": "F-43m", "lattice_lengths_A": [3.611, 3.611, 3.611], "face": "(111)B", "cells_in_the_ending": 4, "outer_planes_before_relaxing": "B, N₄ at 1.6 Å, B₄ at 2.1 Å", "on_the_relaxed_bare_face": "each element's outermost atom lies at a depth of 0.0 Å for B and 0.5 Å for N", "hse06_gap_eV": 5.79, "r2scan_rvv10_gap_without_spin_orbit_coupling_eV": 4.96, "spin_orbit_coupling_included": false, "bare_ionisation_energy_eV": 6.77, "bare_electron_affinity_eV": 0.97}, "film": {"formula": "LaBr3", "space_group": "P6_3/m", "lattice_lengths_A": [7.973, 7.973, 4.515], "face": "(10-10)", "cells_in_the_ending": 1, "outer_planes_before_relaxing": "Br, LaBr at 1.6 Å, Br at 2.1 Å", "on_the_relaxed_bare_face": "each element's outermost atom lies at a depth of 0.0 Å for Br and 1.8 Å for La", "note": "The lattice lengths are the unstrained crystal's, and the bare levels the strained film's.", "hse06_gap_eV": 4.4, "r2scan_rvv10_gap_without_spin_orbit_coupling_eV": 3.61, "spin_orbit_coupling_included": true, "bare_ionisation_energy_eV": 7.66, "bare_electron_affinity_eV": 3.26}, "fit": "2 cells of LaBr₃(10-10) on 12 of BN(111)B, with [1-213] along [1-21], in 67.7 Å² and 264 atoms; the film is strained by −2.1% and −3.9% in the plane and +3.3% along its normal", "values": {"valence_offset_eV": -2.23, "conduction_offset_eV": -3.62, "work_of_separation_J_per_m2": 0.07, "shortest_distance_across_A": 2.13, "interface_dipole_eV": -1.34, "alignment": "staggered (type II), with the lower conduction edge in LaBr₃ and the higher valence edge in BN"}, "standard_errors": {"valence_offset_eV": 0.1, "conduction_offset_eV": 0.1, "interface_dipole_eV": 0.1}, "definitions": {"valence_offset_eV": "The film's valence edge less the substrate's.", "conduction_offset_eV": "The film's conduction edge less the substrate's.", "work_of_separation_J_per_m2": "The energy to part the interface into two relaxed slabs, with the film still strained.", "shortest_distance_across_A": "The shortest distance between an atom of the substrate and one of the film.", "interface_dipole_eV": "How far joining raises the film's levels against the substrate's, from where a common vacuum level puts them.", "standard_errors": "Rough allowances for tied endings, a field in a slab, charge in r²SCAN's bands or a semimetal's gap on the k-mesh. They aren't statistical, and leave out the method's own error."}, "search": ["the learned potential PET-MAD, with D3's dispersion, relaxed 32 placings of 2 pairs of endings, and has a work of separation of 0.44 J/m² for this one", "BN(111)B is made neutral by a partly filled outer plane, and ends, before relaxing and in 4 cells of its face, in B, N₄ at 1.6 Å, B₄ at 2.1 Å", "LaBr₃ ends, before relaxing and in one cell of its face, in Br, LaBr at 1.6 Å, Br at 2.1 Å"], "other_endings": ["in the same DFT with BN ending in N₃, B₄ at 0.5 Å, N₄ at 2.1 Å, B₄ at 2.6 Å, which ranks 0.49 J/m² behind: valence offset +1.28 eV, conduction offset −0.11 eV, dipole −0.11 eV and work of separation 0.21 J/m², with a bare ionisation energy of 9.05 eV for BN and Br–N nearest across (its joined cell's furthest atom, of B, moved 0.30 Å; less sure, for a field in a slab, next to no gap in the joined cell and states deep in a bare slab's gap)"], "bonding": "shortest distance across 2.13 Å (Br–B, the film's atom first); contacts within 1.17 times their covalent radii and 0.7 Å of both atoms' shortest: Br–B 1.5 per nm² at 2.13 Å", "structure": {"cell_A": [[0.0, 8.844, 0.0], [-7.659, -4.422, 0.0], [0.0, 0.0, 53.76]], "symbols": "B B B N N N N B B B B N N N N B B B B N N N N B B B B N N N N B B B B N N N N B B B B N N N N B B B B N N N N B B B B N N N N B B B B N N N N B B B B N N N N B B B B N N N N B B B B N N N N B B B B N N N N B B B B N N N N B B B B N N N N B B B B N N N N B B B B N N N N B B B B N N N N B B B B N N N N B B B B N N N N B B B B N N N N B B B B N N N N B B B B N N N N B B B B N N N N B B B B N N N N B B B B N N N N B B B B N N N N B Br Br La Br Br La Br Br Br Br La Br Br La Br Br Br Br La Br Br La Br Br Br Br La Br Br La Br Br Br Br La Br Br La Br Br Br Br La Br Br La Br Br", "substrate_atoms": 216, "positions_from_the_learned_potential_A": [[-6.33, 2.18, 6.93], [-5.11, 0.06, 6.93], [-3.88, 2.18, 6.93], [-3.88, 0.76, 7.11], [-5.11, 2.9, 7.12], [-1.23, 0.76, 7.12], [-2.55, 2.95, 7.07], [-5.11, 2.96, 8.68], [-3.82, 0.73, 8.68], [-2.55, 2.95, 8.78], [-1.29, 0.73, 8.68], [-2.55, 1.47, 9.22], [-3.83, 3.69, 9.22], [-5.11, 1.47, 9.24], [-6.38, 3.69, 9.22], [-3.83, 3.68, 10.79], [-2.55, 1.47, 10.79], [-6.38, 3.68, 10.79], [-5.11, 1.47, 10.79], [-6.38, 2.21, 11.31], [-5.11, 0.0, 11.31], [-3.83, 2.21, 11.31], [-2.55, -0.0, 11.31], [-5.11, 0.0, 12.87], [-6.38, 2.21, 12.87], [-2.55, -0.0, 12.87], [-3.83, 2.21, 12.87], [-5.11, 2.95, 13.4], [-3.83, 0.74, 13.4], [-2.55, 2.95, 13.4], [-1.28, 0.74, 13.4], [-3.83, 0.74, 14.96], [-5.11, 2.95, 14.96], [-1.28, 0.74, 14.96], [-2.55, 2.95, 14.96], [-3.83, 3.68, 15.48], [-2.55, 1.47, 15.48], [-6.38, 3.68, 15.48], [-5.11, 1.47, 15.48], [-2.55, 1.47, 17.04], [-3.83, 3.68, 17.04], [-5.11, 1.47, 17.04], [-6.38, 3.68, 17.04], [-5.11, 0.0, 17.56], [-6.38, 2.21, 17.56], [-2.55, -0.0, 17.56], [-3.83, 2.21, 17.56], [-6.38, 2.21, 19.13], [-7.66, 4.42, 19.13], [-3.83, 2.21, 19.13], [-5.11, 4.42, 19.13], [-3.83, 0.74, 19.65], [-5.11, 2.95, 19.65], [-1.28, 0.74, 19.65], [-2.55, 2.95, 19.65], [-5.13, 2.94, 21.23], [-3.83, 0.74, 21.22], [-2.56, 2.94, 21.21], [-1.25, 0.72, 21.25], [-2.55, 1.47, 21.71], [-3.84, 3.68, 21.7], [-5.11, 1.46, 21.79], [-6.4, 3.67, 21.72], [-3.94, 3.71, 23.24], [-2.54, 1.39, 23.27], [-6.42, 3.72, 23.52], [-5.11, 1.45, 23.52], [-6.47, 2.14, 23.86], [-0.0, 0.03, 23.9], [-3.78, 2.24, 23.82], [-5.12, 4.41, 23.77], [-2.62, 2.95, 24.52], [-1.22, 2.18, 6.93], [-7.66, -4.36, 6.93], [-6.44, -2.24, 6.93], [-6.43, -3.66, 7.11], [-0.0, 2.9, 7.12], [-3.78, 5.19, 7.12], [-5.11, -1.47, 7.07], [-7.66, -1.46, 8.68], [-6.37, 5.15, 8.68], [-5.11, -1.47, 8.78], [-3.84, 5.15, 8.68], [-5.11, -2.95, 9.22], [-6.38, -0.74, 9.22], [-0.0, 1.47, 9.24], [-1.28, 3.69, 9.22], [-6.38, -0.74, 10.79], [-5.11, 5.9, 10.79], [-1.28, 3.68, 10.79], [-7.66, -2.95, 10.79], [-1.28, 2.21, 11.31], [0.0, 0.0, 11.31], [-6.38, -2.21, 11.31], [-5.11, 4.42, 11.31], [0.0, 0.0, 12.87], [-1.28, 2.21, 12.87], [-5.11, 4.42, 12.87], [-6.38, -2.21, 12.87], [-7.66, -1.47, 13.4], [-6.38, 5.16, 13.4], [-5.11, -1.47, 13.4], [-3.83, 5.16, 13.4], [-6.38, 5.16, 14.96], [-7.66, -1.47, 14.96], [-3.83, 5.16, 14.96], [-5.11, -1.47, 14.96], [-6.38, -0.74, 15.48], [-5.11, 5.9, 15.48], [-1.28, 3.68, 15.48], [-7.66, -2.95, 15.48], [-5.11, -2.95, 17.04], [-6.38, -0.74, 17.04], [-7.66, -2.95, 17.04], [-1.28, 3.68, 17.04], [0.0, 0.0, 17.56], [-1.28, 2.21, 17.56], [-5.11, 4.42, 17.56], [-6.38, -2.21, 17.56], [-1.28, 2.21, 19.13], [-2.55, 4.42, 19.13], [-6.38, -2.21, 19.13], [-0.0, 4.42, 19.13], [-6.38, 5.16, 19.65], [-7.66, -1.47, 19.65], [-3.83, 5.16, 19.65], [-5.11, -1.47, 19.65], [-7.65, -1.5, 21.23], [-6.4, 5.15, 21.24], [-5.09, -1.48, 21.21], [-3.82, 5.16, 21.22], [-5.11, 5.89, 21.72], [-6.38, -0.73, 21.73], [-7.66, -2.94, 21.77], [-1.27, 3.69, 21.72], [-6.43, -0.68, 23.27], [-5.12, 5.79, 23.27], [-1.26, 3.73, 23.27], [-0.01, 1.46, 23.64], [-1.37, 2.29, 23.89], [-2.57, 4.33, 23.82], [-6.32, -2.14, 23.88], [-0.01, 4.53, 23.77], [-5.07, -1.5, 24.44], [-3.78, 6.6, 6.93], [-2.55, 4.48, 6.93], [-1.33, 6.6, 6.93], [-1.32, 5.19, 7.11], [-2.55, 7.32, 7.12], [-6.34, 0.76, 7.12], [-7.66, 2.95, 7.07], [-2.55, -1.46, 8.68], [-1.27, 5.15, 8.68], [-0.0, 7.37, 8.78], [-6.39, 0.73, 8.68], [-0.0, 5.9, 9.22], [-1.28, -0.74, 9.22], [-2.55, 5.9, 9.24], [-3.83, -0.74, 9.22], [-1.28, 8.11, 10.79], [-7.66, 1.47, 10.79], [-3.83, -0.74, 10.79], [-2.55, 5.9, 10.79], [-3.83, 6.63, 11.31], [-2.55, 4.42, 11.31], [-1.28, 6.63, 11.31], [-7.66, -0.0, 11.31], [-2.55, 4.42, 12.87], [-3.83, 6.63, 12.87], [-0.0, 4.42, 12.87], [-1.28, 6.63, 12.87], [-2.55, 7.37, 13.4], [-1.28, 5.16, 13.4], [0.0, 7.37, 13.4], [-6.38, 0.74, 13.4], [-1.28, 5.16, 14.96], [-2.55, 7.37, 14.96], [-6.38, 0.74, 14.96], [0.0, 7.37, 14.96], [-1.28, 8.11, 15.48], [-7.66, 1.47, 15.48], [-3.83, -0.74, 15.48], [-2.55, 5.9, 15.48], [0.0, 5.9, 17.04], [-1.28, 8.11, 17.04], [-2.55, 5.9, 17.04], [-3.83, -0.74, 17.04], [-2.55, 4.42, 17.56], [-3.83, 6.63, 17.56], [-0.0, 4.42, 17.56], [-1.28, 6.63, 17.56], [-3.83, 6.63, 19.13], [-5.11, 0.0, 19.13], [-1.28, 6.63, 19.13], [-2.55, 0.0, 19.13], [-1.28, 5.16, 19.65], [-2.55, 7.37, 19.65], [-6.38, 0.74, 19.65], [0.0, 7.37, 19.65], [-2.52, 7.37, 21.24], [-1.3, 5.15, 21.19], [-0.0, 7.41, 21.19], [-6.36, 0.74, 21.19], [-0.0, 5.9, 21.61], [-1.25, 8.09, 21.73], [-2.55, 5.89, 21.79], [-3.82, -0.74, 21.71], [-1.24, -0.7, 23.53], [-0.01, 5.92, 23.03], [-3.71, -0.71, 23.27], [-2.54, 5.86, 23.54], [-3.88, -2.19, 23.86], [-5.09, -0.09, 23.87], [-1.18, 6.56, 23.89], [-2.54, -0.0, 23.79], [-7.63, 1.45, 24.69], [-2.08, 5.72, 46.83], [-3.63, -0.44, 45.29], [-4.48, 5.46, 45.02], [-2.98, 2.87, 44.6], [-2.19, 5.92, 43.01], [-0.68, 3.29, 42.6], [-5.39, -1.81, 42.4], [-3.22, 3.28, 40.88], [-3.86, -0.02, 39.68], [-1.7, 5.07, 38.15], [-6.41, -0.04, 37.95], [-4.9, -2.66, 37.49], [-4.1, 0.39, 35.93], [-2.59, 6.61, 35.48], [-3.47, 3.72, 35.28], [-5.14, -2.25, 33.75], [-1.94, 5.51, 32.55], [-3.71, -0.45, 30.96], [-4.47, 5.46, 30.99], [-2.96, 2.82, 30.44], [-2.32, 5.93, 28.91], [-0.69, 3.34, 28.52], [-5.48, -1.52, 27.6], [-3.1, 3.29, 26.71], [-5.91, 3.51, 46.83], [-7.46, -2.65, 45.29], [-0.65, 7.67, 45.02], [-6.81, 0.66, 44.6], [-6.02, 3.71, 43.01], [-4.51, 1.08, 42.6], [-1.56, 0.4, 42.4], [-7.05, 1.07, 40.88], [-0.03, 2.19, 39.68], [-5.53, 2.86, 38.15], [-2.58, 2.18, 37.95], [-1.07, -0.45, 37.49], [-0.27, 2.6, 35.93], [-6.42, 4.4, 35.48], [-7.3, 1.51, 35.28], [-1.31, -0.04, 33.75], [-5.77, 3.29, 32.55], [-7.39, -2.59, 31.0], [-0.71, 7.78, 30.88], [-6.83, 0.77, 30.31], [-5.97, 3.85, 28.83], [-4.52, 1.19, 28.44], [-1.58, 0.43, 28.05], [-7.41, 1.4, 26.73]], "relaxed_positions_A": [[-6.33, 2.18, 6.93], [-5.11, 0.06, 6.93], [-3.88, 2.18, 6.93], [-3.88, 0.76, 7.11], [-5.11, 2.9, 7.12], [-1.23, 0.76, 7.12], [-2.55, 2.95, 7.07], [-5.11, 2.96, 8.68], [-3.82, 0.73, 8.68], [-2.55, 2.95, 8.78], [-1.29, 0.73, 8.68], [-2.55, 1.47, 9.22], [-3.83, 3.69, 9.22], [-5.11, 1.47, 9.24], [-6.38, 3.69, 9.22], [-3.83, 3.68, 10.79], [-2.55, 1.47, 10.79], [-6.38, 3.68, 10.79], [-5.11, 1.47, 10.79], [-6.38, 2.21, 11.31], [-5.11, 0.0, 11.31], [-3.83, 2.21, 11.31], [-2.55, 0.0, 11.31], [-5.11, 0.0, 12.87], [-6.38, 2.21, 12.87], [-2.55, 0.0, 12.87], [-3.83, 2.21, 12.87], [-5.11, 2.95, 13.4], [-3.83, 0.74, 13.4], [-2.55, 2.95, 13.4], [-1.28, 0.74, 13.4], [-3.83, 0.74, 14.96], [-5.11, 2.95, 14.96], [-1.28, 0.74, 14.96], [-2.55, 2.95, 14.96], [-3.83, 3.68, 15.48], [-2.55, 1.47, 15.48], [-6.38, 3.68, 15.48], [-5.11, 1.47, 15.48], [-2.55, 1.47, 17.04], [-3.83, 3.68, 17.04], [-5.11, 1.47, 17.04], [-6.38, 3.68, 17.04], [-5.11, 0.0, 17.56], [-6.38, 2.21, 17.56], [-2.55, 0.0, 17.56], [-3.83, 2.21, 17.56], [-6.38, 2.21, 19.13], [-7.66, 4.42, 19.13], [-3.83, 2.21, 19.13], [-5.11, 4.42, 19.13], [-3.83, 0.74, 19.65], [-5.11, 2.95, 19.65], [-1.28, 0.74, 19.65], [-2.55, 2.95, 19.65], [-5.13, 2.95, 21.23], [-3.83, 0.74, 21.22], [-2.56, 2.94, 21.21], [-1.26, 0.72, 21.24], [-2.55, 1.47, 21.72], [-3.84, 3.68, 21.71], [-5.1, 1.46, 21.79], [-6.4, 3.68, 21.74], [-3.96, 3.72, 23.24], [-2.54, 1.36, 23.26], [-6.42, 3.73, 23.46], [-5.12, 1.45, 23.48], [-6.47, 2.14, 23.86], [0.0, 0.03, 23.9], [-3.79, 2.23, 23.85], [-5.12, 4.4, 23.79], [-2.6, 2.93, 24.38], [-1.22, 2.18, 6.93], [-7.66, -4.36, 6.93], [-6.44, -2.24, 6.93], [-6.43, -3.66, 7.11], [0.0, 2.9, 7.12], [-3.78, 5.19, 7.12], [-5.11, -1.47, 7.07], [-7.66, -1.46, 8.68], [-6.37, 5.15, 8.68], [-5.11, -1.47, 8.78], [-3.84, 5.15, 8.68], [-5.11, -2.95, 9.22], [-6.38, -0.74, 9.22], [-0.0, 1.47, 9.24], [-1.28, 3.69, 9.22], [-6.38, -0.74, 10.79], [-5.11, 5.9, 10.79], [-1.28, 3.68, 10.79], [-7.66, -2.95, 10.79], [-1.28, 2.21, 11.31], [0.0, 0.0, 11.31], [-6.38, -2.21, 11.31], [-5.11, 4.42, 11.31], [0.0, 0.0, 12.87], [-1.28, 2.21, 12.87], [-5.11, 4.42, 12.87], [-6.38, -2.21, 12.87], [-7.66, -1.47, 13.4], [-6.38, 5.16, 13.4], [-5.11, -1.47, 13.4], [-3.83, 5.16, 13.4], [-6.38, 5.16, 14.96], [-7.66, -1.47, 14.96], [-3.83, 5.16, 14.96], [-5.11, -1.47, 14.96], [-6.38, -0.74, 15.48], [-5.11, 5.9, 15.48], [-1.28, 3.68, 15.48], [-7.66, -2.95, 15.48], [-5.11, -2.95, 17.04], [-6.38, -0.74, 17.04], [-7.66, -2.95, 17.04], [-1.28, 3.68, 17.04], [0.0, 0.0, 17.56], [-1.28, 2.21, 17.56], [-5.11, 4.42, 17.56], [-6.38, -2.21, 17.56], [-1.28, 2.21, 19.13], [-2.55, 4.42, 19.13], [-6.38, -2.21, 19.13], [0.0, 4.42, 19.13], [-6.38, 5.16, 19.65], [-7.66, -1.47, 19.65], [-3.83, 5.16, 19.65], [-5.11, -1.47, 19.65], [-7.66, -1.49, 21.22], [-6.4, 5.15, 21.24], [-5.1, -1.48, 21.22], [-3.83, 5.16, 21.22], [-5.11, 5.9, 21.72], [-6.39, -0.73, 21.73], [-7.66, -2.93, 21.79], [-1.27, 3.69, 21.72], [-6.42, -0.68, 23.27], [-5.12, 5.77, 23.26], [-1.24, 3.75, 23.26], [0.0, 1.44, 23.52], [-1.35, 2.29, 23.89], [-2.57, 4.33, 23.85], [-6.32, -2.13, 23.88], [0.0, 4.53, 23.78], [-5.07, -1.5, 24.36], [-3.78, 6.6, 6.93], [-2.55, 4.48, 6.93], [-1.33, 6.6, 6.93], [-1.32, 5.19, 7.11], [-2.55, 7.32, 7.12], [-6.34, 0.76, 7.12], [-7.66, 2.95, 7.07], [-2.55, -1.46, 8.68], [-1.27, 5.15, 8.68], [-0.0, 7.37, 8.78], [-6.39, 0.73, 8.68], [-0.0, 5.9, 9.22], [-1.28, -0.74, 9.22], [-2.55, 5.9, 9.24], [-3.83, -0.74, 9.22], [-1.28, 8.11, 10.79], [-7.66, 1.47, 10.79], [-3.83, -0.74, 10.79], [-2.55, 5.9, 10.79], [-3.83, 6.63, 11.31], [-2.55, 4.42, 11.31], [-1.28, 6.63, 11.31], [-7.66, 0.0, 11.31], [-2.55, 4.42, 12.87], [-3.83, 6.63, 12.87], [0.0, 4.42, 12.87], [-1.28, 6.63, 12.87], [-2.55, 7.37, 13.4], [-1.28, 5.16, 13.4], [0.0, 7.37, 13.4], [-6.38, 0.74, 13.4], [-1.28, 5.16, 14.96], [-2.55, 7.37, 14.96], [-6.38, 0.74, 14.96], [0.0, 7.37, 14.96], [-1.28, 8.11, 15.48], [-7.66, 1.47, 15.48], [-3.83, -0.74, 15.48], [-2.55, 5.9, 15.48], [0.0, 5.9, 17.04], [-1.28, 8.11, 17.04], [-2.55, 5.9, 17.04], [-3.83, -0.74, 17.04], [-2.55, 4.42, 17.56], [-3.83, 6.63, 17.56], [0.0, 4.42, 17.56], [-1.28, 6.63, 17.56], [-3.83, 6.63, 19.13], [-5.11, 0.0, 19.13], [-1.28, 6.63, 19.13], [-2.55, 0.0, 19.13], [-1.28, 5.16, 19.65], [-2.55, 7.37, 19.65], [-6.38, 0.74, 19.65], [0.0, 7.37, 19.65], [-2.53, 7.37, 21.24], [-1.3, 5.16, 21.19], [0.0, 7.41, 21.19], [-6.36, 0.74, 21.19], [-0.0, 5.9, 21.6], [-1.26, 8.1, 21.74], [-2.55, 5.89, 21.79], [-3.82, -0.74, 21.72], [-1.23, -0.69, 23.47], [-0.0, 5.92, 23.02], [-3.7, -0.7, 23.26], [-2.54, 5.86, 23.49], [-3.87, -2.19, 23.87], [-5.09, -0.09, 23.87], [-1.18, 6.56, 23.87], [-2.53, -0.01, 23.8], [-7.65, 1.47, 24.64], [-2.48, 6.03, 46.91], [-4.03, -0.13, 45.36], [-4.88, 5.76, 45.1], [-3.38, 3.18, 44.68], [-2.6, 6.23, 43.09], [-1.08, 3.6, 42.68], [-5.79, -1.5, 42.48], [-3.62, 3.59, 40.96], [-4.26, 0.28, 39.76], [-2.1, 5.37, 38.23], [-6.81, 0.27, 38.03], [-5.3, -2.35, 37.57], [-4.5, 0.7, 36.01], [-2.99, 6.92, 35.56], [-3.87, 4.03, 35.36], [-5.54, -1.94, 33.83], [-2.34, 5.81, 32.63], [-4.04, -0.13, 31.11], [-4.9, 5.81, 30.91], [-3.39, 3.16, 30.56], [-2.64, 6.24, 28.94], [-1.14, 3.59, 28.55], [-5.83, -1.43, 28.06], [-3.58, 3.55, 26.88], [-6.31, 3.82, 46.91], [-7.86, -2.35, 45.36], [-1.05, 7.98, 45.1], [-7.21, 0.96, 44.68], [-6.42, 4.02, 43.09], [-4.91, 1.39, 42.68], [-1.96, 0.71, 42.48], [-7.45, 1.37, 40.96], [-0.43, 2.5, 39.76], [-5.93, 3.16, 38.23], [-2.98, 2.48, 38.03], [-1.47, -0.14, 37.57], [-0.67, 2.91, 36.01], [-6.82, 4.71, 35.56], [-7.7, 1.82, 35.36], [-1.71, 0.27, 33.83], [-6.17, 3.6, 32.63], [-7.85, -2.33, 31.12], [-1.08, 8.03, 30.9], [-7.22, 0.99, 30.45], [-6.42, 4.06, 28.91], [-4.88, 1.45, 28.51], [-1.96, 0.69, 28.14], [-7.57, 1.44, 26.78]], "largest_force_eV_per_A": 0.062}, "notes_on_the_results": {"warnings": ["The slab of BN carries a field, by which its levels are put 0.70 eV higher at the interface than in its middle. The values are less sure for that.", "Alone, the slab of BN has states deep in its gap, as a face that isn't fully reconstructed does. Its bare levels, the dipole and the work may therefore be far from a real surface's, and so may the line-up where the crystals hardly bond.", "The joined cell has next to no gap in r²SCAN, so the offsets depend on how the states there are filled.", "The joined cell has rearranged, moving an atom of B in BN by 1.8 Å, and another search could end elsewhere.", "Alone, the slab of BN has rearranged, moving an atom of B by 1.8 Å. Its bare levels are that slab's, and the work is measured against it."]}, "run_times": ["structure search with the learned potential PET-MAD and D3 (264 atoms): 1,635 s on 16 vCPUs (AMD EPYC).", "r²SCAN+rVV10 potentials and edges of a bulk crystal in our DFT code, 2 runs (2 to 8 atoms): 5 to 8 s each on 16 vCPUs (AMD EPYC).", "HSE06 band edges of a bulk crystal in our DFT code, 2 runs (2 to 8 atoms): 6 to 10 s each on 16 vCPUs (AMD EPYC).", "r²SCAN+rVV10 relaxation of a slab in our DFT code, 5 runs (48 to 264 atoms): 53 to 1,830 s each on 16 vCPUs (AMD EPYC, Intel Xeon).", "r²SCAN+rVV10 single point of a slab in our DFT code, 5 runs (48 to 264 atoms): 28 to 480 s each on 16 vCPUs (AMD EPYC, Intel Xeon)."]}